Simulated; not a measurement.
{"formula": "Ra3Re2O9", "space_group": "R-3m", "property": "Bader charges", "method": {"name": "r²SCAN, with Bader's analysis of the density", "program": "our DFT code", "known_error": "In our tests on over 100 crystals, our DFT code's and VASP's mean charges of an element differed by 0.01 e in the median, and by about 0.3 e at most, in perchlorates, where our DFT code's match a calculation with all the electrons."}, "notes": ["Sites are numbered by element in the order of the structure's list, and are given only where an element's atoms differ by 0.05 e or more.", "A Bader charge is not an oxidation state: in a salt it's usually smaller, and in an alloy it also counts how the atoms share the space.", "Our own script averages the atoms' charges, and gives any maximum of the density on a bond between two like atoms of a non-metal or metalloid to those atoms.", "Electrons between the atoms, as in an electride, count as an atom's unless the density has a maximum there.", "The values leave out spin–orbit coupling.", "The remaining notes are on the crystal's structure and ground state.", "Nearly all the compounds of Ra from which the hull is built are copies of like elements' compounds, so a missing competing phase is likelier than usual.", "Without a U, r²SCAN can turn an insulating oxide or halide with moments into a metal.", "The magnetic orders were compared without spin–orbit coupling, which is strong on Re, and can change which is lowest.", "r²SCAN can give a metal moments that are too large, or that the real one lacks, and can choose the wrong order."], "caution": "The crystal's structure or ground state is in some doubt; see the notes after the results.", "structure": {"cell": {"a": 5.819, "c": 21.243}, "sites": [["Ra", "3a", 0, 0, 0], ["Ra", "6c", 0, 0, 0.2119], ["Re", "6c", 0, 0, 0.3904], ["O", "9e", 0.5, 0, 0], ["O", "18h", 0.1545, 0.8455, 0.5645]], "relaxed_in": "r²SCAN", "starting_structure": "a guess, made by putting other elements into another crystal's structure, with its cell estimated from like compounds, by learned potentials and a fit to DFT's volumes"}, "values": {"mean_charges_e": {"Ra": 1.67, "Re": 2.75, "O": -1.17}, "charges_of_unlike_sites_e": {"O1": -1.27, "O2": -1.12}, "mean_basin_volumes_Å3": {"Ra": 24.3, "Re": 9.7, "O": 12.8}}, "ground_state": {"method": "r²SCAN", "program": "our DFT code", "energy_above_hull_meV_per_atom": 0, "magnetic_order": "ferromagnetic", "kind_of_order_is_decided_in_this_method": false}, "notes_on_the_results": {"notes": ["The remaining notes are on the crystal's structure and ground state.", "The magnetic order is undecided, since the lowest states are too close to rank with confidence.", "The Re ions lie on a symmetry axis and, by a rough count from the net moment, may have their d level partly filled, and no run started from a Jahn–Teller distortion that alternates from ion to ion. So r²SCAN could have missed a gap that needs such a distortion, or an order of the orbitals or charges.", "Spin–orbit coupling takes the ground state's density of states at the Fermi level from 0.22 to 0.27 per eV per atom."]}, "run_times": {"this_property": ["Our DFT code, r²SCAN single point with Bader charges (14 atoms, 784 k-points, spin-polarised): 64 s on 16 vCPUs (Intel Xeon)."]}}